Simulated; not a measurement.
{"formula": "Sc2Pd2Ga", "space_group": "C2/c", "property": "orbital make-up of the electronic states", "method": {"name": "r²SCAN, with Löwdin's projections of the states", "program": "our DFT code", "known_error": "In our tests on 61 crystals, our DFT code and VASP agreed within 0.05 eV on a centre and 1 point on a share nine times in ten, but another choice of orbitals often changes a share by 10 to 60% of itself, and typically moves a centre by 0.1 eV, or by 0.3 for an early metal's d and 0.7 for a metal's p."}, "notes": ["Our DFT code projects the states on free atoms' orbitals, made orthogonal by Löwdin's method, and our own script averages over energy, so counts and shares are approximate.", "A shell's centre is the mean energy of the middle 80% of its filled states, over all its element's atoms, and its marks are the means around their 10% and 90% points. Its count includes its share of the bonds, so a formally empty shell has one too.", "Energies are from the Fermi level, and states are counted down to −12 eV, or −17 for Sc 3d, Ga 4s and Ga 4p. A shell may have gaps between its marks, so its centre is a mean and needn't be a level. Weight in a distant band can pull a mark far out, and the centre too.", "Densities of states are of both spins, and are converged to about 5%, except beside narrow peaks and in dips. Those at the Fermi level are averaged over about 0.1 eV, so beside a steep edge they take in its tail.", "The rest of the states lies in shells that aren't named, such as most elements' outer s, or in no orbital, as between the atoms. Most metals' empty p shells aren't projected on, so their neighbours' counts and shares take in part of that weight.", "The d shell of Sc is wide enough to take in part of the neighbours' states, so its weight in the filled states and at the Fermi level can be too high."], "values": {"filled_shells": {"Sc 3d": {"electrons_per_atom": 1.7, "centre_eV": -2.03, "lower_mark_eV": -4.8, "upper_mark_eV": -0.2}, "Pd 4d": {"electrons_per_atom": 9.3, "centre_eV": -3.59, "lower_mark_eV": -4.8, "upper_mark_eV": -2.3}, "Ga 4s": {"electrons_per_atom": 1.3, "centre_eV": -6.73, "lower_mark_eV": -8.1, "upper_mark_eV": -2.0}, "Ga 4p": {"electrons_per_atom": 2.7, "centre_eV": -2.57, "lower_mark_eV": -5.0, "upper_mark_eV": -0.3}}, "states_at_the_fermi_level_per_eV_per_atom": 0.61, "mean_states_per_eV_per_atom_in_ranges_from_the_fermi_level": {"−1.5 to 0 eV": 0.52, "−0.3 to 0 eV": 0.67, "0 to 0.3 eV": 0.66, "0 to 1.5 eV": 0.81}, "shares_at_the_fermi_level_percent": {"Sc 3d": 52, "Ga 4p": 21, "Pd 4d": 11, "Ga 4s": 1, "the rest": 15}, "states_at_the_fermi_level_per_eV_per_atom_of_its_element": {"Sc 3d": 0.79, "Pd 4d": 0.17, "Ga 4s": 0.026, "Ga 4p": 0.63}}, "structure": {"cell": {"a": 9.257, "b": 5.744, "c": 7.077, "beta": 108.71}, "sites": [["Sc", "8f", 0.1582, 0.1186, 0.1566], ["Pd", "8f", 0.1202, 0.3753, 0.4738], ["Ga", "4e", 0, 0.7204, 0.25]], "relaxed_in": "r²SCAN", "starting_structure": "a guess, made by putting other elements into a known structure and scaling its cell"}, "ground_state": {"method": "r²SCAN", "program": "our DFT code", "energy_above_hull_meV_per_atom": 50, "magnetic_order": "none"}, "notes_on_the_results": {"notes": ["Within 1.5 eV of the Fermi level the density of states, per eV and atom and averaged over about 0.1 eV, is highest (1.05) at the upper end of that range. Within 1.5 eV of the Fermi level it is lowest (0.40) at −1.30 eV."]}, "run_times": {"this_property": ["Our DFT code, r²SCAN single point with density of states (10 atoms, 384 k-points, 1,960-point k-mesh for the density of states): 55 s on 16 vCPUs (AMD EPYC)."]}}